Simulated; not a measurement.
{"formula": "Y10Al3Sb3", "space_group": "P-62m", "property": "a calculation that gave no result", "of": {"calculation": "magnetocrystalline anisotropy", "settings": {"functional": "r2SCAN", "self-consistent": false}}, "method": {"name": "magnetocrystalline anisotropy, for the crystal as relaxed in r²SCAN", "program": "dft"}, "caution": "The crystal's structure or ground state is in some doubt; see the notes after the results.", "structure": {"cell": {"a": 8.852, "c": 6.527}, "sites": [["Y", "3f", 0.2394, 0, 0], ["Y", "3g", 0.7601, 0, 0.5], ["Y", "4h", "1/3", "2/3", 0.2422], ["Al", "3f", 0.6048, 0, 0], ["Sb", "3g", 0.3961, 0, 0.5]], "relaxed_in": "r²SCAN", "starting_structure": "a guess, made by putting other elements into another crystal's structure, and relaxing or resizing it with learned potentials"}, "ground_state": {"method": "r²SCAN", "program": "dft", "energy_above_hull_meV_per_atom": 0, "magnetic_order": "ferromagnetic", "kind_of_order_is_decided_in_this_method": false}, "notes_on_the_results": {"notes": ["The anisotropy is not settled, since the spins' response to spin–orbit coupling could not be solved.", "The remaining notes are on the crystal's structure and ground state.", "The magnetic order is undecided, since the lowest states are too close to rank with confidence. DFT often gives a metal weak moments that the real one lacks, so this one's may not be real."]}, "run_times": {"this_calculation": ["r²SCAN single point with force-theorem magnetic anisotropy, stopped by an error (16 atoms, 150 k-points, spin-polarised): 2.7 min on 16 vCPUs (AMD EPYC)."]}}